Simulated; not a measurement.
{"formula": "Pd4Au7", "space_group": "P-1", "property": "plasma frequency and Fermi velocity", "method": {"name": "r²SCAN", "program": "The DFT code and BoltzTraP2 26.3.1", "known_error": "In our tests on 28 metals, its plasma frequencies missed the measured ones by 13% in the median and were mostly too high, most of all in the magnets Fe and FeSn, at 1.7 and 2.6 times the measured."}, "notes": ["BoltzTraP2 interpolated the bands from 13051 irreducible k-points. The sums over the Fermi surface are at 300 K, without spin–orbit coupling. The plasma frequency is Drude's, unscreened. All electrons are taken to have one mean free path λ, which isn't calculated. Correlations that make electrons heavier are left out."], "values": {"plasma_frequency_eV": 6.0, "rms_fermi_velocity_1e5_m_per_s": 8.93, "resistivity_times_mean_free_path_1e-16_ohm_m2": 12.7, "lowest_plasma_frequency_eV": 5.5, "highest_plasma_frequency_eV": 6.45, "resistivity_times_mean_free_path_along_best_axis_1e-16_ohm_m2": 11.3, "resistivity_times_mean_free_path_along_worst_axis_1e-16_ohm_m2": 14.3}, "structure": {"cell": {"a": 4.941, "b": 4.958, "c": 7.564, "alpha": 90.09, "beta": 83.92, "gamma": 80.43}, "sites": [["Pd", "2i", 0.1817, 0.6373, 0.2727], ["Pd", "2i", 0.456, 0.0922, 0.1816], ["Au", "1a", 0, 0, 0], ["Au", "2i", 0.0855, 0.8177, 0.6386], ["Au", "2i", 0.2772, 0.45, 0.9102], ["Au", "2i", 0.365, 0.2722, 0.5459]], "relaxed_in": "r²SCAN", "starting_structure": "a guess, made by putting other elements into another crystal's structure, and relaxing or resizing it with learned potentials"}, "ground_state": {"method": "r²SCAN", "program": "dft", "energy_above_hull_meV_per_atom": 0, "magnetic_order": "none"}, "notes_on_the_results": {"notes": ["The plasma frequency is 6.45 eV at 11° from [101], 6.03 at 23° from the normal to the bc plane and 5.50 at 11° from the normal to the ac plane, with a root mean square of 6.00. On their own k-mesh, these sums have 0.29 states per eV and atom at the Fermi level.", "The resistivity times λ is 11.3 × 10⁻¹⁶ Ω m² at 15° from [101], 12.9 at 21° from the normal to the bc plane and 14.3 at 9° from the normal to the ac plane, with a harmonic mean of 12.7."]}, "run_times": {"this_property": ["r²SCAN single point with band energies, 29 runs (11 atoms, 240 k-points): from 15 s (bands at 573 k-points) to 61 s (bands at 870 k-points) on 16 vCPUs (AMD EPYC), summing to 16 min.", "BoltzTraP2, band interpolation and Boltzmann transport, 3 runs (11 atoms): from 13 s (6 bands, 212 irreducible k-points) to 18 s (7 bands, 1,602 irreducible k-points) on 4 vCPUs (AMD EPYC), summing to 45 s.", "BoltzTraP2, band interpolation and Boltzmann transport, 2 runs (11 atoms, 7 bands): 50 s (4,580 irreducible k-points) and 9.0 min (13,051 irreducible k-points) on 32 vCPUs (Intel Xeon).", "Together these used 9.6 vCPU-hours."]}}